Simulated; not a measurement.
{"formula": "SrGa", "space_group": "P-1", "property": "plasma frequency and Fermi velocity", "method": {"name": "r²SCAN", "program": "The DFT code and BoltzTraP2 26.3.1", "known_error": "In our tests on 28 metals, its plasma frequencies missed the measured ones by 13% in the median and were mostly too high, most of all in the magnets Fe and FeSn, at 1.7 and 2.6 times the measured."}, "notes": ["BoltzTraP2 interpolated the bands from 3865 irreducible k-points. The sums over the Fermi surface are at 300 K, without spin–orbit coupling. The plasma frequency is Drude's, unscreened. All electrons are taken to have one mean free path λ, which isn't calculated. Correlations that make electrons heavier are left out."], "caution": "The crystal's structure or ground state is in some doubt; see the notes after the results.", "structure": {"cell": {"a": 6.101, "b": 6.366, "c": 6.683, "alpha": 68.35, "beta": 77.34, "gamma": 83.95}, "sites": [["Sr", "2i", 0.1686, 0.2948, 0.3566], ["Sr", "2i", 0.2757, 0.8481, 0.9307], ["Ga", "2i", 0.2853, 0.3883, 0.807], ["Ga", "2i", 0.3776, 0.7345, 0.4439]], "relaxed_in": "r²SCAN", "starting_structure": "a guess, made by putting other elements into another crystal's structure, and relaxing or resizing it with learned potentials"}, "values": {"plasma_frequency_eV": 2.41, "rms_fermi_velocity_1e5_m_per_s": 3.42, "resistivity_times_mean_free_path_1e-16_ohm_m2": 30.8, "lowest_plasma_frequency_eV": 2.09, "highest_plasma_frequency_eV": 2.67, "resistivity_times_mean_free_path_along_best_axis_1e-16_ohm_m2": 25.0, "resistivity_times_mean_free_path_along_worst_axis_1e-16_ohm_m2": 41.3}, "ground_state": {"method": "r²SCAN", "program": "dft", "energy_above_hull_meV_per_atom": 35, "magnetic_order": "none"}, "notes_on_the_results": {"notes": ["The plasma frequency is 2.67 eV at 12° from [110], 2.45 at 7° from [10−1] and 2.09 at 5° from [1−11], with a root mean square of 2.41. On their own k-mesh, these sums have 0.56 states per eV and atom at the Fermi level.", "The resistivity times λ is 25.0 × 10⁻¹⁶ Ω m² at 8° from [110], 30.1 at 14° from [10−1] and 41.3 at 10° from [1−11], with a harmonic mean of 30.8.", "The remaining notes are on the crystal's structure and ground state.", "Another structure of this formula, one built by analogy with a form of SrIn, in space group Cmcm, lies 9 meV per atom below the crystal."]}, "run_times": {"this_property": ["r²SCAN single point with band energies, 8 runs (8 atoms, 210 k-points): from 13 s (bands at 176 k-points) to 36 s (bands at 1,933 k-points) on 16 vCPUs (AMD EPYC), summing to 2.8 min.", "BoltzTraP2, band interpolation and Boltzmann transport, 3 runs (8 atoms, 4 bands): from 3 s (176 irreducible k-points) to 11 s (1,351 irreducible k-points) on 4 vCPUs (AMD EPYC), summing to 18 s.", "BoltzTraP2, band interpolation and Boltzmann transport (8 atoms, 4 bands, 3,865 irreducible k-points): 25 s on 32 vCPUs (Intel Xeon).", "Together these used 59 vCPU-minutes."]}}